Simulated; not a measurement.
{"title": "Ordered monolayers of R–COOH (R = undec-10-enyl) on bare Cu₂O(111)", "method": "Plane-wave PAW DFT in VASP 6.6.1, at 0 K with no vibrations. rev-vdW-DF2 relaxed the structures, and r²SCAN+rVV10, optB88-vdW and BEEF-vdW are single points on those. The three vdW-DFs use VASP's recommended PAW datasets at 500 eV, and r²SCAN+rVV10 harder ones at 600 eV. The single points have real-space projectors, a dipole correction and on a metal a finer mesh of k-points than the relaxations. Smearing is Gaussian, of 0.15 eV on a metal and otherwise 0.03, and energies are extrapolated to none. At each density, rigid molecules with extended chains were packed from random starts, the learned potential PET-MAD-S with D3 relaxed and varied the best of those, and DFT relaxed the lowest few. The free molecule is the lowest of up to four conformers, with its chain extended. A second search on the potential began from the lowest arrangements of the heads and their protons that it had found with ethyl tails.", "known_errors": "This kind of calculation missed our marks against measured monolayers, each of which was compared at its measured density, or else at the one with the lowest energy per molecule. For 33 layers the change of work function was off by 0.5 to 0.6 eV (69 to 87%, by the functional), mostly too negative, which is about as poor as guessing one value. Only 8 of those were measured from a clean face, and there rev-vdW-DF2 was off by 0.4 eV (56%). The tilts of 22 were off by 23° (109%), mostly too large. The thicknesses of 13 were off by 18%, and the densities of 18 by 19%, both mostly too small. The energies are unchecked. A second, harder search of 55 random layers found a packing over 0.1 eV lower for 3 of them, by up to 0.3 eV (16%). It moved their changes of work function, which depend strongly on the packing, by about 0.14 eV (12%) on average, and by up to 1.6 eV. Finer k-points moved 16 layers' energies by at most 0.02 eV (0.3% on average). The layer is a perfect crystal with at most three molecules in its cell, on a flat face. So small a cell can space the heads unevenly, which overstates a layer's crowding. A real layer has disordered chains, domains and pinholes, and may rebuild the face, as thiolates do on Cu, Ag and Au by binding adatoms. The search started from the stated form of the head, with acidic protons free to move, so another form may be lower. No barrier to forming the layer, or to its falling apart, was calculated. The energies leave out the entropy that a gas loses on binding, and any solvent, so they don't by themselves say which density forms. ", "face": {"name": "bare Cu₂O(111)", "made": "The slab was cut from the bulk crystal, with 4 trilayers, of which the lowest 2 are held. Its back is bare and relaxed. It keeps the lattice constants of r²SCAN+rVV10, and was relaxed again in each layer's own cell.", "reference": "In some cells the clean face takes another form, which in rev-vdW-DF2 lowers its energy by 0.13 eV per nm², and changes its work function by -0.13 eV. The energies and changes of work function all count from that form, whose gain per area and vacuum level are from runs in one such cell.", "caveat": "This is the stoichiometric face, whose singly bonded Cu have sunk sideways, 1.6 Å from their sites, and move easily. A face without them may be more stable, and wasn't tried."}, "molecule": {"formula": "C₁₂H₂₂O₂", "smiles": "OC(=O)CCCCCCCCCC=C", "R": "undec-10-enyl"}, "equation": "R–COOH → RCOO* + H*", "notation": "* marks what is on the face, and a negative energy is downhill from the clean face and the gas. The H* is on one of the face's anions. A tilt is from the face's normal, and the thickness runs from the clean face's highest atom to each molecule's highest, both other than H, and is averaged over the cell's molecules. The change of work function is that of the vacuum level over the face, against that under the slab. It leaves out band bending.", "layers": [{"molecules_per_nm²": 4.84, "area_per_molecule_Å²": 20.7, "molecules_in_the_cell": 3, "k_points": "2×3", "energy_of_the_equation_per_molecule_eV": {"rev-vdW-DF2": -2.04, "r²SCAN+rVV10": -2.2, "optB88-vdW": -2.53, "BEEF-vdW": -1.55}, "energy_per_area_in_rev-vdW-DF2_eV_per_nm²": -9.9, "change_of_work_function_eV": {"rev-vdW-DF2": -0.63, "r²SCAN+rVV10": -0.64, "optB88-vdW": -0.62, "BEEF-vdW": -0.49}, "tilt_of_each_tail_degrees": [35, 36, 33], "thickness_Å": 13.6, "gauche_bonds_within_the_cell's_tails": 0, "each_molecule's_bonds_to_the_face_Å": ["none", "O–Cu 1.87, O–Cu 2.34", "O–Cu 1.89"], "packings_relaxed_with_the_potential": 480, "DFT's_other_packings_above_it_eV_per_molecule": [0.05, 0.09], "notes_on_the_results": {"doubts": ["Not every molecule has a bond to the face, going by distances.", "Protons moved as it relaxed. In each cell the molecules have given 2 to the face, where by the equation they give 3. The values are of the relaxed structure.", "One of the face's Cu has moved by 1.6 Å under the layer, and the values include that change of the face."]}}, {"molecules_per_nm²": 3.23, "area_per_molecule_Å²": 31.0, "molecules_in_the_cell": 1, "k_points": "3×3", "energy_of_the_equation_per_molecule_eV": {"rev-vdW-DF2": -2.25, "r²SCAN+rVV10": -2.36, "optB88-vdW": -2.65, "BEEF-vdW": -1.93}, "energy_per_area_in_rev-vdW-DF2_eV_per_nm²": -7.3, "change_of_work_function_eV": {"rev-vdW-DF2": -0.99, "r²SCAN+rVV10": -1.02, "optB88-vdW": -0.99, "BEEF-vdW": -0.9}, "tilt_of_each_tail_degrees": [52], "thickness_Å": 10.9, "gauche_bonds_within_the_cell's_tails": 0, "each_molecule's_bonds_to_the_face_Å": ["O–Cu 1.87"], "packings_relaxed_with_the_potential": 240, "DFT's_other_packings_above_it_eV_per_molecule": [0.01, 0.09], "doubts": ["Some of these results are doubtful; see the notes after them."], "notes_on_the_results": {"doubts": ["Protons moved as it relaxed. In each cell the molecules have given none to the face, where by the equation they give 1. The values are of the relaxed structure.", "One of the face's Cu has moved by 1.7 Å under the layer, and the values include that change of the face."]}}], "between_the_densities": {"molecules_per_nm²_with_the_lowest_energy_per_molecule": {"rev-vdW-DF2": 3.23, "r²SCAN+rVV10": 3.23, "optB88-vdW": 3.23, "BEEF-vdW": 3.23}, "one_density_is_within_0.05_eV_of_the_lowest_in_every_method": true, "energy_of_each_added_molecule_eV": {"from 3.23 to 4.84 per nm²": {"rev-vdW-DF2": -1.6, "r²SCAN+rVV10": -1.9, "optB88-vdW": -2.3, "BEEF-vdW": -0.8}}, "note": "An added molecule's energy is a small difference between two layers, which magnifies their errors several times."}, "structure_of_one_layer": {"molecules_per_nm²": 3.23, "cell_Å": [[2.991, -5.181, 0.0], [2.991, 5.181, 0.0], [0.0, 0.0, 42.0]], "atoms_Å": ["O 3.50 1.74 1.00 held", "Cu 0.98 -0.50 2.22 held", "Cu 2.12 2.66 1.72 held", "Cu 1.95 -2.58 1.63 held", "Cu 3.38 0.08 1.69 held", "O 3.50 -1.71 2.11 held", "O 2.84 -4.79 3.47 held", "Cu 3.04 -1.50 3.91 held", "Cu 4.33 1.22 4.16 held", "Cu 1.33 1.23 4.21 held", "Cu 2.77 3.87 4.25 held", "O 2.84 2.11 4.84 held", "O 2.78 -1.34 5.78", "Cu 2.84 2.08 6.67", "Cu 1.30 -0.48 6.53", "Cu 4.27 -0.49 6.54", "Cu 2.79 -3.06 6.53", "O 5.78 0.38 7.24", "O 2.84 2.09 8.52", "Cu 2.83 5.82 9.09", "Cu 4.27 -2.14 8.85", "Cu 4.38 3.01 8.97", "Cu 2.85 0.33 9.08", "O 2.84 -1.37 9.78", "O 0.34 2.69 11.90", "C 0.38 1.40 11.90", "O 0.03 0.64 10.95", "C 0.97 0.76 13.13", "C 0.62 -0.71 13.34", "C 1.35 -1.28 14.55", "C 0.98 -2.72 14.88", "C 1.73 -3.26 16.10", "C 1.37 -4.70 16.46", "C 2.13 -5.23 17.67", "C 1.77 -6.67 18.03", "C 2.53 -7.20 19.25", "C 2.20 -8.63 19.57", "C 1.66 -9.06 20.70", "H 0.70 1.38 14.00", "H 2.07 0.87 13.02", "H 0.89 -1.28 12.44", "H -0.48 -0.82 13.46", "H 2.44 -1.21 14.37", "H 1.14 -0.64 15.44", "H -0.11 -2.79 15.06", "H 1.19 -3.36 14.00", "H 1.52 -2.61 16.97", "H 2.82 -3.18 15.93", "H 1.58 -5.36 15.58", "H 0.28 -4.78 16.64", "H 1.95 -4.57 18.54", "H 3.22 -5.17 17.48", "H 1.96 -7.33 17.16", "H 0.68 -6.74 18.23", "H 2.31 -6.57 20.13", "H 3.62 -7.11 19.06", "H 2.42 -9.35 18.77", "H 1.43 -8.37 21.52", "H 1.42 -10.12 20.87", "H 3.05 -1.95 10.93"]}, "run_times": ["rev-vdW-DF2 relaxation of a molecule in VASP, with the learned potential PET-MAD-S choosing the steps, 4 runs (36 atoms): 355 to 685 s each on 32 vCPUs (AMD EPYC, Intel Xeon).", "single points of a molecule in VASP, in rev-vdW-DF2, optB88-vdW, BEEF-vdW (36 atoms): 365 s on 32 vCPUs (AMD EPYC).", "single points of a molecule in VASP, in r²SCAN+rVV10 (36 atoms): 386 s on 32 vCPUs (AMD EPYC).", "search over packings with the learned potential PET-MAD-S and D3, 7 runs (81 to 156 atoms): 1,257 to 2,913 s each on 32 vCPUs (AMD EPYC, Intel Xeon).", "rev-vdW-DF2 relaxation in VASP, with the learned potential PET-MAD-S choosing the steps, 6 runs (60 to 156 atoms): 575 to 2,918 s each on 32 vCPUs (AMD EPYC, Intel Xeon).", "rev-vdW-DF2 relaxation in VASP, with the learned potential PET-MAD-S choosing the steps, 4 runs (24 to 48 atoms): 1,128 to 4,358 s each on 16 vCPUs (AMD EPYC).", "single points in VASP, in rev-vdW-DF2, optB88-vdW, BEEF-vdW, 2 runs (60 to 156 atoms): 731 to 1,755 s each on 32 vCPUs (AMD EPYC).", "single points in VASP, in r²SCAN+rVV10, 4 runs (24 to 156 atoms): 332 to 1,530 s each on 32 vCPUs (AMD EPYC, Intel Xeon).", "single points in VASP, in rev-vdW-DF2, with spin, 2 runs (60 to 156 atoms): 475 to 1,215 s each on 32 vCPUs (AMD EPYC).", "single points in VASP, in rev-vdW-DF2, optB88-vdW, BEEF-vdW, 2 runs (24 to 48 atoms): 1,032 to 3,144 s each on 16 vCPUs (AMD EPYC, Intel Xeon).", "search over packings with the learned potential PET-MAD-S and D3, 7 runs (35 to 60 atoms): 181 to 511 s each on 16 vCPUs (AMD EPYC, Intel Xeon)."]}